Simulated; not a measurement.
{"subject": "Diffusion of Cu in place of Ti, with one Ti vacancy, along the Σ11 (113)[1-10] symmetric tilt boundary of TiN (rock salt)", "series": ["Vacancies, alone or with a guest, diffusing along the Σ11 (113)[1-10] symmetric tilt boundary of TiN (rock salt), in which the moving element changes", "Diffusion of Cu in place of Ti, with one Ti vacancy, along grain boundaries of TiN (rock salt), in which the boundary changes"], "method": "Plane-wave PAW r²SCAN, at a cutoff of 510 eV, with no spin–orbit coupling, zero-point energy, tunnelling or entropy. The periodic cell has 200 sites and one defect, 9.0 Å from its images. Its size is fixed, as are the atoms at its second boundary, 13.8 Å away. The perfect crystal's cell has 128 sites, and meshes that are about as dense. The perfect crystal's lowest form was also relaxed in r²SCAN in a cell of 432 sites. That changes its lowest energy by -0.10 eV in r²SCAN, and the segregation energies count from there. PBEsol and RPBE take r²SCAN's change. The perfect crystal's barriers are still the smaller cell's. A learned potential proposed the defect's forms and the hops between them, some of several atoms at once, within about 4.5 Å of the boundary. An optimiser of ours then relaxed on r²SCAN's forces the forms that might be lowest, and the forms and saddles of the lowest routes, aiming at 0.03 eV/Å, on 6 k-points and with a Gaussian smearing of 0.25 eV. Those runs had no spin. It passed by those of the host's hops that the potential, corrected by the case's DFT results, put about 0.3 eV or more under their route's top. Hops in which atoms pass from site to site in a ring round the cell were left out. Each relaxed hop was traced from end to end, in steps that move no atom by more than about 1 Å, so a short one may have no points but its ends and its top. No frequencies were calculated. Each energy is a single point on 27 k-points, with a search for lower electronic states, extrapolated from a smearing of 0.15 eV. There the program solves a few k-points and interpolates to the rest, and the search's trials take a coarser mesh. The other methods are such single points on r²SCAN's deciding structures, on 27 k-points, scaled to their own volume of TiN: PBEsol (480 eV, lengths × 0.9931) and RPBE (480 eV, lengths × 1.01). Lengths, charges and moments are r²SCAN's. A route is a chain of hops that carries Cu on without end, at least partly along the named direction, and its migration barrier is its highest point over that defect's lowest form. A guest and its vacancy or extra atom travel together, within about half the cell's width, so routes on which they part are left out. Of the host's atoms only Ti was sent from site to site, so forms and routes with antisites weren't sought, though any that turned up count. They could raise or lower the barrier. Each migration barrier counts from the lowest state in its own cell, so where the boundary binds the mover it can have a higher one than the crystal and still carry more.", "known_errors": "In random cases without a gap, a second search, twice as hard and on another potential, changed the easiest direction's value by 0.03 eV on average (2% of the mean value), and by over 0.1 eV in 4 of 32, and the other direction's by 0.02 eV on average (1% of the mean value), and by over 0.1 eV in 3 of 32. In tests, mostly of metals' grain boundaries, a new search in a cell of about twice the area changed the easiest direction's value by 0.15 eV on average (8% of the mean value), and by over 0.1 eV in 7 of 12, and the other direction's by 0.13 eV on average (6% of the mean value), and by over 0.1 eV in 3 of 11. One ordered boundary or interface at 0 K isn't a real one, which is more disordered and has many routes. ", "lab_check": "Too few measurements could be compared to pass or fail our migration barriers in conducting compounds. The mean error of r²SCAN was 1.56 eV for 3 loosely measured activation energies of guests in films of TiN (205% of their size, with all of ours too high). Such measurements disagree widely, and a film may have open gaps between its grains.", "clean_boundary": {"method": "r²SCAN", "crystal": "rock salt", "sigma": 11, "disorientation_deg": 50.48, "energy_J_m2": 2.696, "excess_volume_A": 1.03, "roomiest_hole_radius_A": 2.31, "roomiest_hole_radius_in_the_bulk_A": 1.83, "repeat_in_coincidence_cells": 1, "found_by": "A search of 621 trials on interatomic potentials, ranked by the learned PET-MAD, varied the grains' slide, the boundary's number of atoms and its repeat, at the crystal's composition. r²SCAN relaxed the lowest candidates, and this is the lowest of those that ended soundly, or the simplest that ties with it."}, "in_the_perfect_crystal": [{"defect": "Cu in place of Ti, with one Ti vacancy", "searched": {"PET-MAD": {"starts": 20, "forms": 4, "paths": 11}, "r²SCAN": {"forms": 4, "paths": 2}}, "forms": [{"form": "A", "Cu": {"neighbours_A": {"N": [2.11, 2.13, 2.17, 2.18, 2.25, 2.27]}, "next_atom_beyond_those_A": 2.9, "Voronoi_volume_A3": 10.3, "from_the_nearest_Ti_site_A": 0.1, "Bader_charge_e": 0.77}, "emptiest_Ti_site_before_it_was_emptied": {"neighbours_A": {"N": [2.12, 2.12, 2.12, 2.12, 2.12, 2.12]}, "next_atom_beyond_those_A": 2.99, "Voronoi_volume_A3": 9.5}, "nearest_atom_to_that_site_now_A": 2.18, "Cu_to_that_A": 5.88, "over_the_lowest_form_eV": {"r²SCAN": 0.0}}, {"form": "B", "Cu": {"neighbours_A": {"N": [2.11, 2.14, 2.18, 2.19, 2.23, 2.26]}, "next_atom_beyond_those_A": 2.91, "Voronoi_volume_A3": 10.3, "from_the_nearest_Ti_site_A": 0.09, "Bader_charge_e": 0.77}, "emptiest_Ti_site_before_it_was_emptied": {"neighbours_A": {"N": [2.12, 2.12, 2.12, 2.12, 2.12, 2.12]}, "next_atom_beyond_those_A": 2.99, "Voronoi_volume_A3": 9.5}, "nearest_atom_to_that_site_now_A": 2.18, "Cu_to_that_A": 5.11, "over_the_lowest_form_eV": {"r²SCAN": 0.0}}, {"form": "C", "Cu": {"neighbours_A": {"N": [1.91, 1.91, 2.23, 2.23]}, "next_atom_beyond_those_A": 2.64, "Voronoi_volume_A3": 10.6, "from_the_nearest_Ti_site_A": 0.59, "Bader_charge_e": 0.75}, "emptiest_Ti_site_before_it_was_emptied": {"neighbours_A": {"N": [2.12, 2.12, 2.12, 2.12, 2.12, 2.12]}, "next_atom_beyond_those_A": 2.99, "Voronoi_volume_A3": 9.5}, "nearest_atom_to_that_site_now_A": 2.17, "Cu_to_that_A": 2.4, "over_the_lowest_form_eV": {"r²SCAN": 0.03}}], "main_hops": [{"hop": 1, "between_forms": ["C", "C"], "atoms_that_move_A": [["Cu", 1.81]], "Cu_at_the_top": {"neighbours_A": {"N": [1.77, 1.77]}, "next_atom_beyond_those_A": 2.58, "Voronoi_volume_A3": 11.4, "Bader_charge_e": 0.62}, "top_over_its_two_ends_eV": {"r²SCAN": [0.23, 0.23]}, "top_over_the_lowest_form_eV": {"r²SCAN": 0.25}}, {"hop": 2, "between_forms": ["C", "C"], "atoms_that_move_A": [["Ti", 2.86]], "Ti_at_the_top": {"neighbours_A": {"N": [1.84, 1.9, 1.97, 2.19]}, "next_atom_beyond_those_A": 2.47, "Voronoi_volume_A3": 10.7, "Bader_charge_e": 1.91}, "top_over_its_two_ends_eV": {"r²SCAN": [2.88, 2.88]}, "top_over_the_lowest_form_eV": {"r²SCAN": 2.91}}], "lowest_route_in_any_direction": {"hops_in_a_repeat": 4, "repeat_A": 3.0, "highest_hop": 2, "migration_barrier_eV": {"r²SCAN": 2.91, "PBEsol": 3.0, "RPBE": 2.62}}}], "at_the_boundary": [{"defect": "Cu in place of Ti, with one Ti vacancy", "searched": {"PET-MAD": {"starts": 104, "forms": 136, "paths": 694}, "r²SCAN": {"forms": 21, "paths": 17, "further_tops_looked_at": 16}}, "forms": [{"form": "A", "Cu": {"height_A": 1.03, "neighbours_A": {"N": [1.88, 1.96, 2.27, 2.29]}, "next_atom_beyond_those_A": 2.91, "Voronoi_volume_A3": 13.5, "from_the_nearest_Ti_site_A": 0.27, "Bader_charge_e": 0.55}, "emptiest_Ti_site_before_it_was_emptied": {"height_A": 3.51, "neighbours_A": {"N": [2.09, 2.11, 2.11, 2.15, 2.15, 2.22]}, "next_atom_beyond_those_A": 2.91, "Voronoi_volume_A3": 9.7}, "nearest_atom_to_that_site_now_A": 2.11, "Cu_to_that_A": 5.16, "over_the_lowest_form_eV": {"r²SCAN": 0.0}}, {"form": "B", "Cu": {"height_A": 1.02, "neighbours_A": {"N": [1.87, 1.93]}, "next_atom_beyond_those_A": 2.37, "Voronoi_volume_A3": 14.6, "from_the_nearest_Ti_site_A": 0.44, "Bader_charge_e": 0.55}, "emptiest_Ti_site_before_it_was_emptied": {"height_A": 2.29, "neighbours_A": {"N": [2.01, 2.1, 2.1, 2.12, 2.12]}, "next_atom_beyond_those_A": 2.81, "Voronoi_volume_A3": 11.9}, "nearest_atom_to_that_site_now_A": 2.09, "Cu_to_that_A": 2.8, "over_the_lowest_form_eV": {"r²SCAN": 0.2}}, {"form": "C", "Cu": {"height_A": 1.01, "neighbours_A": {"N": [1.88, 1.96, 2.27, 2.29]}, "next_atom_beyond_those_A": 2.9, "Voronoi_volume_A3": 13.4, "from_the_nearest_Ti_site_A": 0.27, "Bader_charge_e": 0.55}, "emptiest_Ti_site_before_it_was_emptied": {"height_A": 1.03, "neighbours_A": {"N": [1.88, 2.02, 2.02, 2.08]}, "next_atom_beyond_those_A": 2.81, "Voronoi_volume_A3": 12.4}, "nearest_atom_to_that_site_now_A": 1.94, "Cu_to_that_A": 4.92, "over_the_lowest_form_eV": {"r²SCAN": 0.33}}, {"form": "D", "Cu": {"height_A": 0.35, "neighbours_A": {"N": [1.94, 2.11, 2.15]}, "next_atom_beyond_those_A": 2.62, "Voronoi_volume_A3": 13.5, "from_the_nearest_Ti_site_A": 2.6, "Bader_charge_e": -0.02}, "emptiest_Ti_site_before_it_was_emptied": {"height_A": 1.03, "neighbours_A": {"N": [1.88, 2.02, 2.02, 2.08]}, "next_atom_beyond_those_A": 2.81, "Voronoi_volume_A3": 12.4}, "nearest_atom_to_that_site_now_A": 1.96, "Cu_to_that_A": 4.7, "over_the_lowest_form_eV": {"r²SCAN": 0.6}}, {"form": "E", "Cu": {"height_A": 0.19, "neighbours_A": {"N": [1.86, 1.97]}, "next_atom_beyond_those_A": 2.66, "Voronoi_volume_A3": 14.9, "from_the_nearest_Ti_site_A": 1.96, "Bader_charge_e": 0.44}, "emptiest_Ti_site_before_it_was_emptied": {"height_A": 1.03, "neighbours_A": {"N": [1.88, 2.02, 2.02, 2.08]}, "next_atom_beyond_those_A": 2.81, "Voronoi_volume_A3": 12.4}, "nearest_atom_to_that_site_now_A": 1.94, "Cu_to_that_A": 3.63, "over_the_lowest_form_eV": {"r²SCAN": 0.85}}, {"form": "F", "Cu": {"height_A": 0.31, "neighbours_A": {"N": [1.98, 2.04, 2.14]}, "next_atom_beyond_those_A": 2.61, "Voronoi_volume_A3": 13.4, "from_the_nearest_Ti_site_A": 2.43, "Bader_charge_e": -0.01, "moment_muB": 0.0}, "emptiest_Ti_site_before_it_was_emptied": {"height_A": 1.03, "neighbours_A": {"N": [1.88, 2.02, 2.02, 2.08]}, "next_atom_beyond_those_A": 2.81, "Voronoi_volume_A3": 12.4}, "nearest_atom_to_that_site_now_A": 1.83, "Cu_to_that_A": 3.7, "host_atoms_well_off_their_sites": 2, "over_the_lowest_form_eV": {"r²SCAN": 1.26}}, {"form": "G", "Cu": {"height_A": 0.09, "neighbours_A": {"N": [1.94, 2.03]}, "next_atom_beyond_those_A": 2.43, "Voronoi_volume_A3": 13.3, "from_the_nearest_Ti_site_A": 2.19, "Bader_charge_e": 0.34}, "emptiest_Ti_site_before_it_was_emptied": {"height_A": 1.03, "neighbours_A": {"N": [1.88, 2.02, 2.02, 2.08]}, "next_atom_beyond_those_A": 2.81, "Voronoi_volume_A3": 12.4}, "nearest_atom_to_that_site_now_A": 1.86, "Cu_to_that_A": 3.4, "host_atoms_well_off_their_sites": 2, "over_the_lowest_form_eV": {"r²SCAN": 1.82}}, {"form": "H", "Cu": {"height_A": 0.12, "neighbours_A": {"N": [1.94, 1.99]}, "next_atom_beyond_those_A": 2.4, "Voronoi_volume_A3": 14.6, "from_the_nearest_Ti_site_A": 2.34, "Bader_charge_e": 0.43, "moment_muB": 0.0}, "emptiest_Ti_site_before_it_was_emptied": {"height_A": 2.29, "neighbours_A": {"N": [2.01, 2.1, 2.1, 2.12, 2.12]}, "next_atom_beyond_those_A": 2.81, "Voronoi_volume_A3": 11.9}, "nearest_atom_to_that_site_now_A": 2.03, "Cu_to_that_A": 2.47, "host_atoms_well_off_their_sites": 1, "over_the_lowest_form_eV": {"r²SCAN": 1.82}}], "main_hops": [{"hop": 1, "between_forms": ["one that isn't listed", "one that isn't listed"], "atoms_that_move_A": [["Ti", 1.59]], "Ti_at_the_top": {"height_A": 0.84, "neighbours_A": {"N": [1.87, 1.89, 2.14]}, "next_atom_beyond_those_A": 2.5, "Voronoi_volume_A3": 13.1, "Bader_charge_e": 1.71, "moment_muB": 0.46}, "top_over_the_lowest_form_eV": {"r²SCAN": 1.82}}, {"hop": 2, "between_forms": ["F", "G"], "atoms_that_move_A": [["Cu", 1.33]], "Cu_at_the_top": {"height_A": 0.0, "neighbours_A": {"N": [1.94, 2.23, 2.29]}, "next_atom_beyond_those_A": 2.55, "Voronoi_volume_A3": 13.6, "Bader_charge_e": 0.27}, "top_over_its_two_ends_eV": {"r²SCAN": [0.59, 0.03]}, "top_over_the_lowest_form_eV": {"r²SCAN": 1.85}}, {"hop": 3, "between_forms": ["G", "E"], "atoms_that_move_A": [["Ti", 1.41], ["Ti", 0.83]], "Ti_at_the_top": {"height_A": 0.8, "neighbours_A": {"N": [1.88, 1.9]}, "next_atom_beyond_those_A": 2.2, "Voronoi_volume_A3": 11.9, "Bader_charge_e": 1.71, "moment_muB": 0.3}, "top_over_its_two_ends_eV": {"r²SCAN": [0.11, 1.08]}, "top_over_the_lowest_form_eV": {"r²SCAN": 1.93}}, {"hop": 4, "between_forms": ["H", "D"], "atoms_that_move_A": [["Cu", 1.93], ["Ti", 1.51]], "Cu_at_the_top": {"height_A": 0.17, "neighbours_A": {"N": [1.92, 1.97]}, "next_atom_beyond_those_A": 2.5, "Voronoi_volume_A3": 14.9, "Bader_charge_e": 0.4, "moment_muB": 0.0}, "top_over_its_two_ends_eV": {"r²SCAN": [0.47, 1.69]}, "top_over_the_lowest_form_eV": {"r²SCAN": 2.29}}, {"hop": 5, "between_forms": ["B", "C"], "atoms_that_move_A": [["Ti", 2.48]], "Ti_at_the_top": {"height_A": 1.78, "neighbours_A": {"N": [1.93, 1.94]}, "next_atom_beyond_those_A": 2.31, "Voronoi_volume_A3": 12.0, "Bader_charge_e": 1.83}, "top_over_its_two_ends_eV": {"r²SCAN": [2.28, 2.15]}, "top_over_the_lowest_form_eV": {"r²SCAN": 2.48}}], "lowest_route_along_[1-10]": {"hops_in_a_repeat": 9, "repeat_A": {"[1-10]": 2.99, "[33-2]": 0.0}, "highest_hop": 3, "migration_barrier_eV": {"r²SCAN": 1.93, "PBEsol": 1.85, "RPBE": 1.81}}, "lowest_route_along_[33-2]": {"highest_hop": 5, "migration_barrier_eV": {"r²SCAN": 2.48, "PBEsol": 2.34, "RPBE": 2.21}}}], "result": {"in the perfect crystal": {"migration_barrier_eV": {"r²SCAN": 2.91, "PBEsol": 3.0, "RPBE": 2.62}}, "along [1-10]": {"migration_barrier_eV": {"r²SCAN": 1.93, "PBEsol": 1.85, "RPBE": 1.81}}, "along [33-2]": {"migration_barrier_eV": {"r²SCAN": 2.48, "PBEsol": 2.34, "RPBE": 2.21}}, "segregation_energy_eV_negative_if_bound": {"r²SCAN": -2.09, "PBEsol": -2.17, "RPBE": -1.99}, "easiest_top_over_the_lowest_state_in_the_perfect_crystal_eV": {"r²SCAN": -0.17, "PBEsol": -0.31, "RPBE": -0.19}, "easiest_direction_less_the_perfect_crystal_eV": {"r²SCAN": -0.98, "PBEsol": -1.14, "RPBE": -0.81}, "agreement": "The methods agree on the sign. In r²SCAN, PBEsol and RPBE the migration barrier is lower along the boundary. They span 0.33 eV, or 29% of the largest.", "with_the_segregation_energy_counted": {"about": "That difference plus the segregation energy is the change in the activation energy of the flux that this defect carries, while it's dilute and in equilibrium with the perfect crystal. A strongly bound one soon fills its sites, and then gains less. Another defect may carry more.", "easiest_direction_less_the_perfect_crystal_eV": {"r²SCAN": -3.07, "PBEsol": -3.31, "RPBE": -2.8}, "agreement": "The methods agree on the sign. In r²SCAN, PBEsol and RPBE that flux has a lower activation energy along the boundary. They span 0.51 eV, or 15% of the largest."}, "log10_rates": {"about": "The common logarithm of (kT/h) exp(−E/kT), per second, with that migration barrier as E. The prefactor is assumed, and entropies and correlation are left out, so it may be off by a few powers of ten. It's for a defect that is already there.", "at_100_C": {"easiest direction": {"r²SCAN": -13.2, "PBEsol": -12.1, "RPBE": -11.6, "spread": 1.6}, "perfect crystal": {"r²SCAN": -26.4, "PBEsol": -27.6, "RPBE": -22.5, "spread": 5.1}}, "at_400_C": {"easiest direction": {"r²SCAN": -1.3, "PBEsol": -0.7, "RPBE": -0.4, "spread": 0.9}, "perfect crystal": {"r²SCAN": -8.6, "PBEsol": -9.3, "RPBE": -6.5, "spread": 2.8}}}}, "structures": {"of": "Cu in place of Ti, with one Ti vacancy, at the boundary, relaxed in r²SCAN", "cell_A": [[7.4815, -4.9627, 0.0], [7.4815, 4.9627, 0.0], [0.0, 0.0, 27.5795]], "boundary_at_z_A": 13.79, "symbols": "N N N N N N N N N N Ti Ti Ti Ti Ti Ti Ti Ti Ti Ti N N N N N N N N N N N N N N N N N N N N N N N N N N N N N N N N N N N N N N N N N N N N N N N N N N N N N N N N N N N N N N N N N N N N N N N N N N N N N N N N N N N N N N N N N N Ti Ti Ti Ti Ti Ti Ti Ti Ti Ti Ti Ti Ti Ti Ti Ti Ti Ti Ti Ti Ti Ti Ti Ti Ti Ti Ti Ti Ti Ti Ti Ti Ti Ti Ti Ti Ti Ti Ti Ti Ti Ti Ti Ti Ti Ti Ti Ti Ti Ti Ti Ti Ti Ti Ti Ti Ti Ti Ti Ti Ti Ti Ti Ti Ti Ti Ti Ti Ti Ti Ti Ti Ti Ti Ti Ti Ti Ti Ti Ti Ti Ti Ti Ti Ti Ti Ti Ti Cu", "lowest_form_A": [[0.75, 2.04, 0.84], [2.24, 3.51, 26.06], [3.74, 2.04, 0.84], [5.24, 3.51, 26.06], [6.73, 2.04, 0.84], [8.23, 3.51, 26.06], [9.73, 2.04, 0.84], [11.22, 3.51, 26.06], [12.72, 2.04, 0.84], [14.22, 3.51, 26.06], [2.24, 3.29, 1.51], [0.75, 2.26, 26.55], [5.24, 3.29, 1.51], [3.74, 2.26, 26.55], [8.23, 3.29, 1.51], [6.73, 2.26, 26.55], [11.22, 3.29, 1.51], [9.73, 2.26, 26.55], [14.22, 3.29, 1.51], [12.72, 2.26, 26.55], [3.74, 4.62, 2.04], [2.25, 2.39, 3.28], [0.75, 0.13, 4.55], [3.75, 2.81, 5.88], [2.24, 0.56, 7.13], [2.25, 3.27, 8.4], [0.74, 0.99, 9.7], [3.74, 3.76, 10.97], [2.18, 1.4, 12.27], [3.74, 2.91, 14.64], [0.74, 0.35, 15.79], [2.25, 2.59, 17.02], [3.74, 4.85, 18.31], [0.75, 2.15, 19.62], [2.24, 4.4, 20.88], [2.24, 1.68, 22.14], [3.74, 3.94, 23.45], [0.75, 1.21, 24.75], [6.73, 4.62, 2.04], [5.24, 2.38, 3.28], [3.74, 0.12, 4.58], [6.74, 2.8, 5.87], [5.24, 0.56, 7.13], [5.26, 3.26, 8.4], [3.74, 1.02, 9.72], [6.66, 3.77, 11.04], [5.33, 1.42, 12.25], [6.72, 2.94, 14.58], [3.74, 0.35, 15.78], [5.24, 2.59, 17.02], [6.73, 4.84, 18.32], [3.74, 2.15, 19.62], [5.24, 4.4, 20.88], [5.24, 1.68, 22.14], [6.73, 3.94, 23.45], [3.74, 1.21, 24.75], [9.73, 4.63, 2.03], [8.23, 2.38, 3.28], [6.73, 0.12, 4.58], [9.72, 2.81, 5.88], [8.23, 0.56, 7.12], [8.23, 3.29, 8.35], [6.7, 0.96, 9.68], [9.78, 3.8, 11.03], [8.24, 1.31, 12.49], [9.73, 2.95, 14.6], [6.74, 0.35, 15.78], [8.23, 2.59, 17.01], [9.73, 4.85, 18.32], [6.73, 2.15, 19.62], [8.23, 4.39, 20.87], [8.23, 1.68, 22.14], [9.72, 3.94, 23.45], [6.73, 1.21, 24.75], [12.72, 4.62, 2.04], [11.22, 2.38, 3.28], [9.72, 0.12, 4.58], [12.72, 2.81, 5.88], [11.22, 0.57, 7.12], [11.2, 3.27, 8.38], [9.77, 0.97, 9.67], [12.71, 3.76, 10.99], [11.2, 1.47, 12.25], [12.72, 2.93, 14.61], [9.73, 0.35, 15.78], [11.22, 2.6, 17.03], [12.72, 4.85, 18.32], [9.73, 2.15, 19.62], [11.22, 4.4, 20.88], [11.22, 1.68, 22.15], [12.72, 3.94, 23.45], [9.73, 1.21, 24.75], [15.71, 4.62, 2.04], [14.21, 2.39, 3.28], [12.72, 0.12, 4.58], [15.71, 2.81, 5.88], [14.22, 0.56, 7.13], [14.21, 3.28, 8.39], [12.71, 1.02, 9.69], [15.74, 3.72, 11.0], [14.2, 1.42, 12.28], [15.72, 2.92, 14.61], [12.72, 0.36, 15.79], [14.22, 2.59, 17.03], [15.71, 4.84, 18.31], [12.72, 2.15, 19.63], [14.22, 4.4, 20.87], [14.22, 1.68, 22.15], [15.71, 3.94, 23.45], [12.72, 1.21, 24.74], [0.75, 0.97, 2.58], [3.74, 3.74, 3.97], [2.25, 1.48, 5.17], [2.25, 4.16, 6.51], [0.75, 1.9, 7.77], [3.78, 4.59, 8.98], [2.26, 2.44, 10.32], [0.72, 0.1, 11.49], [2.28, 1.7, 15.25], [3.74, 4.0, 16.28], [0.75, 1.23, 17.74], [2.25, 3.49, 18.93], [2.24, 0.79, 20.23], [3.74, 3.04, 21.52], [0.75, 0.35, 22.82], [2.24, 2.52, 24.06], [3.74, 4.77, 25.29], [3.74, 0.98, 2.58], [6.73, 3.74, 3.97], [5.24, 1.48, 5.18], [5.26, 4.16, 6.5], [3.75, 1.89, 7.8], [6.77, 4.54, 9.06], [5.3, 2.44, 10.32], [3.77, 0.3, 11.57], [6.78, 2.62, 12.72], [5.21, 1.7, 15.24], [6.73, 3.98, 16.31], [3.74, 1.23, 17.73], [5.24, 3.49, 18.93], [5.24, 0.79, 20.23], [6.73, 3.04, 21.52], [3.74, 0.35, 22.82], [5.24, 2.52, 24.06], [6.73, 4.77, 25.29], [6.74, 0.98, 2.57], [9.73, 3.74, 3.97], [8.23, 1.48, 5.18], [8.23, 4.19, 6.44], [6.76, 1.92, 7.84], [9.69, 4.56, 9.09], [6.8, 0.17, 11.48], [9.66, 2.67, 12.72], [8.23, 1.67, 15.22], [9.71, 3.99, 16.32], [6.74, 1.24, 17.72], [8.23, 3.49, 18.92], [8.23, 0.79, 20.23], [9.73, 3.04, 21.52], [6.73, 0.35, 22.82], [8.23, 2.52, 24.06], [9.73, 4.77, 25.29], [9.72, 0.98, 2.57], [12.72, 3.74, 3.98], [11.22, 1.47, 5.2], [11.21, 4.17, 6.49], [9.69, 1.94, 7.84], [12.68, 4.57, 9.08], [11.14, 2.45, 10.31], [9.73, 0.2, 11.46], [12.72, 2.7, 12.75], [11.22, 1.71, 15.28], [12.73, 4.01, 16.33], [9.72, 1.24, 17.73], [11.22, 3.48, 18.93], [11.22, 0.78, 20.23], [12.72, 3.04, 21.52], [9.72, 0.35, 22.82], [11.22, 2.52, 24.06], [12.72, 4.77, 25.29], [12.71, 0.98, 2.57], [15.71, 3.74, 3.99], [14.21, 1.48, 5.17], [14.2, 4.17, 6.5], [12.71, 1.9, 7.79], [15.72, 4.64, 9.07], [14.22, 2.42, 10.29], [12.66, 0.22, 11.48], [15.72, 2.62, 12.75], [14.22, 1.69, 15.28], [15.72, 3.99, 16.32], [12.72, 1.23, 17.74], [14.22, 3.49, 18.93], [14.22, 0.79, 20.23], [15.71, 3.04, 21.52], [12.72, 0.35, 22.82], [14.22, 2.52, 24.06], [15.71, 4.77, 25.29], [3.73, 2.98, 12.76]], "top_of_the_easiest_route_A": [[0.75, 2.04, 0.84], [2.24, 3.51, 26.06], [3.74, 2.04, 0.84], [5.24, 3.51, 26.06], [6.73, 2.04, 0.84], [8.23, 3.51, 26.06], [9.73, 2.04, 0.84], [11.22, 3.51, 26.06], [12.72, 2.04, 0.84], [14.22, 3.51, 26.06], [2.24, 3.29, 1.51], [0.75, 2.26, 26.55], [5.24, 3.29, 1.51], [3.74, 2.26, 26.55], [8.23, 3.29, 1.51], [6.73, 2.26, 26.55], [11.22, 3.29, 1.51], [9.73, 2.26, 26.55], [14.22, 3.29, 1.51], [12.72, 2.26, 26.55], [3.73, 4.62, 2.04], [2.23, 2.38, 3.28], [0.73, 0.11, 4.58], [3.71, 2.81, 5.88], [2.21, 0.57, 7.12], [2.2, 3.27, 8.4], [0.69, 1.0, 9.7], [3.69, 3.74, 10.92], [2.12, 1.35, 12.23], [3.98, 2.91, 14.48], [0.81, 0.36, 15.75], [2.32, 2.6, 16.98], [3.78, 4.86, 18.29], [0.79, 2.17, 19.61], [2.28, 4.4, 20.86], [2.27, 1.69, 22.14], [3.76, 3.94, 23.44], [0.76, 1.21, 24.74], [6.73, 4.62, 2.05], [5.22, 2.38, 3.28], [3.72, 0.11, 4.58], [6.7, 2.8, 5.88], [5.2, 0.55, 7.14], [5.19, 3.26, 8.4], [3.68, 1.0, 9.71], [6.64, 3.66, 11.11], [5.16, 1.3, 12.22], [6.83, 2.86, 14.56], [3.79, 0.34, 15.78], [5.31, 2.6, 17.04], [6.79, 4.86, 18.31], [3.78, 2.16, 19.61], [5.27, 4.41, 20.87], [5.26, 1.68, 22.14], [6.75, 3.94, 23.45], [3.75, 1.21, 24.74], [9.72, 4.62, 2.04], [8.22, 2.38, 3.28], [6.71, 0.12, 4.58], [9.7, 2.81, 5.89], [8.2, 0.56, 7.14], [8.18, 3.25, 8.45], [6.69, 0.99, 9.75], [9.66, 3.74, 11.0], [8.15, 1.18, 12.5], [9.73, 2.87, 14.61], [6.81, 0.35, 15.76], [8.28, 2.64, 17.1], [9.77, 4.86, 18.3], [6.78, 2.16, 19.61], [8.27, 4.42, 20.89], [8.26, 1.68, 22.13], [9.75, 3.94, 23.45], [6.74, 1.21, 24.74], [12.71, 4.62, 2.04], [11.21, 2.38, 3.28], [9.7, 0.12, 4.57], [12.69, 2.81, 5.88], [11.18, 0.57, 7.11], [11.17, 3.26, 8.43], [9.67, 1.02, 9.74], [12.64, 3.69, 11.07], [11.26, 1.22, 12.46], [12.76, 2.94, 14.6], [9.76, 0.35, 15.71], [11.26, 2.6, 17.01], [12.77, 4.86, 18.31], [9.76, 2.16, 19.6], [11.26, 4.4, 20.87], [11.25, 1.68, 22.13], [12.74, 3.94, 23.44], [9.74, 1.21, 24.74], [15.7, 4.62, 2.04], [14.2, 2.38, 3.28], [12.7, 0.12, 4.58], [15.68, 2.81, 5.88], [14.18, 0.56, 7.13], [14.18, 3.27, 8.4], [12.67, 1.02, 9.66], [15.68, 3.71, 11.03], [14.18, 1.4, 12.28], [15.8, 2.93, 14.58], [12.8, 0.35, 15.78], [14.28, 2.6, 17.01], [15.77, 4.86, 18.28], [12.76, 2.16, 19.6], [14.25, 4.4, 20.86], [14.24, 1.69, 22.14], [15.73, 3.94, 23.44], [12.73, 1.22, 24.74], [0.74, 0.98, 2.58], [3.72, 3.73, 3.97], [2.22, 1.47, 5.19], [2.2, 4.17, 6.49], [0.7, 1.9, 7.79], [3.71, 4.62, 9.01], [2.25, 2.44, 10.34], [5.77, 2.9, 12.99], [2.38, 1.73, 15.2], [3.87, 4.0, 16.31], [0.81, 1.24, 17.71], [2.3, 3.5, 18.89], [2.28, 0.8, 20.23], [3.77, 3.05, 21.51], [0.77, 0.36, 22.8], [2.26, 2.53, 24.06], [3.75, 4.77, 25.28], [3.73, 0.98, 2.58], [6.72, 3.74, 3.99], [5.21, 1.48, 5.18], [5.21, 4.16, 6.5], [3.7, 1.9, 7.8], [6.67, 4.57, 9.05], [5.16, 2.39, 10.3], [8.16, 5.06, 11.47], [5.3, 1.61, 15.34], [6.85, 3.94, 16.32], [3.8, 1.23, 17.74], [5.3, 3.49, 18.91], [5.28, 0.79, 20.23], [6.76, 3.05, 21.52], [3.77, 0.36, 22.81], [5.25, 2.53, 24.05], [6.74, 4.77, 25.28], [6.72, 0.98, 2.58], [9.71, 3.74, 3.98], [8.2, 1.48, 5.18], [8.2, 4.15, 6.51], [6.7, 1.89, 7.8], [9.67, 4.6, 9.02], [8.18, 2.45, 10.41], [6.69, 0.18, 11.59], [11.07, 5.16, 11.53], [8.31, 1.61, 14.43], [9.73, 3.96, 16.24], [6.83, 1.27, 17.7], [8.28, 3.54, 18.98], [8.27, 0.79, 20.2], [9.76, 3.05, 21.52], [6.76, 0.36, 22.81], [8.24, 2.53, 24.07], [9.73, 4.77, 25.28], [9.72, 0.98, 2.58], [12.7, 3.73, 3.98], [11.19, 1.47, 5.19], [11.19, 4.17, 6.5], [9.67, 1.9, 7.82], [12.67, 4.57, 9.11], [11.11, 2.44, 10.34], [9.7, 0.17, 11.53], [12.66, 2.56, 12.76], [11.18, 1.76, 15.19], [12.74, 3.95, 16.33], [9.75, 1.28, 17.66], [11.25, 3.5, 18.92], [11.26, 0.79, 20.21], [12.75, 3.05, 21.51], [9.75, 0.36, 22.81], [11.24, 2.53, 24.06], [12.73, 4.77, 25.28], [12.71, 0.98, 2.58], [15.69, 3.74, 3.99], [14.19, 1.48, 5.18], [14.18, 4.17, 6.51], [12.68, 1.91, 7.78], [15.67, 4.59, 9.11], [14.17, 2.39, 10.29], [12.68, 0.13, 11.45], [15.72, 2.59, 12.74], [14.28, 1.68, 15.28], [15.77, 4.08, 16.27], [12.76, 1.23, 17.71], [14.25, 3.5, 18.9], [14.25, 0.8, 20.22], [15.74, 3.06, 21.51], [12.74, 0.36, 22.82], [14.23, 2.53, 24.06], [15.72, 4.77, 25.28], [-3.7, -0.4, 13.6]]}, "run_times": ["search for forms and paths on the learned potential PET-MAD (199 atoms): 9,295 s on 16 vCPUs (AMD EPYC).", "r²SCAN relaxations of forms, paths and saddles in the DFT code, 15 runs (199 atoms): 42 to 149 s each on one H100.", "force constants on the learned potential PET-MAD, from which DFT's optimiser starts, 11 runs (199 atoms): 65 to 234 s each on 8 vCPUs (AMD EPYC, Intel Xeon).", "search for forms and paths on the learned potential PET-MAD, 10 runs (127 to 199 atoms): 2 to 2,541 s each on 8 vCPUs (AMD EPYC, Intel Xeon).", "r²SCAN single point, with a search for lower electronic states, in the DFT code, 17 runs (127 to 432 atoms): 41 to 154 s each on one H100.", "PBEsol stresses of the perfect crystal, for its lattice, in the DFT code (2 atoms): 5 s on 16 vCPUs (AMD EPYC).", "PBEsol single point, with a search for lower electronic states, in the DFT code, 4 runs (199 to 200 atoms): 31 to 41 s each on one H100.", "RPBE stresses of the perfect crystal, for its lattice, in the DFT code (2 atoms): 5 s on 16 vCPUs (AMD EPYC).", "RPBE single point, with a search for lower electronic states, in the DFT code, 5 runs (127 to 200 atoms): 26 to 41 s each on one H100.", "r²SCAN relaxations of forms, paths and saddles in the DFT code, 4 runs (127 atoms): 326 to 825 s each on 8 vCPUs (AMD EPYC).", "r²SCAN single point, with a search for lower electronic states, in the DFT code, 5 runs (127 atoms): 30 to 36 s each on one H200.", "PBEsol single point, with a search for lower electronic states, in the DFT code, 3 runs (127 atoms): 23 to 25 s each on one H200.", "RPBE single point, with a search for lower electronic states, in the DFT code, 2 runs (127 atoms): 23 to 25 s each on one H200.", "r²SCAN single point, with a search for lower electronic states, in the DFT code (128 atoms): 316 s on 16 vCPUs (AMD EPYC).", "PBEsol single point, with a search for lower electronic states, in the DFT code (128 atoms): 151 s on 16 vCPUs (AMD EPYC).", "RPBE single point, with a search for lower electronic states, in the DFT code (128 atoms): 141 s on 16 vCPUs (AMD EPYC).", "r²SCAN relaxation (127 atoms): 120 s on 8 vCPUs (AMD EPYC).", "r²SCAN relaxation (431 atoms): 25 s on one H100."]}